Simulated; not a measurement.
{"formula": "SrIrAl9", "space_group": "P6_3/mmc", "property": "plasma frequency and Fermi velocity", "method": {"name": "r²SCAN", "program": "The DFT code and BoltzTraP2 26.3.1", "known_error": "In our tests on 28 metals, its plasma frequencies missed the measured ones by 13% in the median and were mostly too high, most of all in the magnets Fe and FeSn, at 1.7 and 2.6 times the measured."}, "notes": ["BoltzTraP2 interpolated the bands from 732 irreducible k-points. The sums over the Fermi surface are at 300 K, without spin–orbit coupling. The plasma frequency is Drude's, unscreened. All electrons are taken to have one mean free path λ, which isn't calculated. Correlations that make electrons heavier are left out."], "structure": {"cell": {"a": 7.56, "c": 8.261}, "sites": [["Sr", "2b", 0, 0, 0.25], ["Ir", "2c", "1/3", "2/3", 0.25], ["Al", "6h", 0.5267, 0.0534, 0.25], ["Al", "12k", 0.2091, 0.4182, 0.0117]], "relaxed_in": "r²SCAN", "starting_structure": "a guess, made by putting other elements into another crystal's structure, and relaxing or resizing it with learned potentials"}, "values": {"plasma_frequency_eV": 3.86, "rms_fermi_velocity_1e5_m_per_s": 5.54, "resistivity_times_mean_free_path_1e-16_ohm_m2": 20.6, "lowest_plasma_frequency_eV": 3.76, "highest_plasma_frequency_eV": 4.06, "resistivity_times_mean_free_path_along_best_axis_1e-16_ohm_m2": 18.3, "resistivity_times_mean_free_path_along_worst_axis_1e-16_ohm_m2": 21.9}, "ground_state": {"method": "r²SCAN", "program": "dft", "energy_above_hull_meV_per_atom": 1, "magnetic_order": "none"}, "notes_on_the_results": {"notes": ["The plasma frequency is 3.76 eV in the ab plane and 4.06 along c, with a root mean square of 3.86. On their own k-mesh, these sums have 0.35 states per eV and atom at the Fermi level.", "The resistivity times λ is 21.9 × 10⁻¹⁶ Ω m² in the ab plane and 18.3 along c, with a harmonic mean of 20.6."]}, "run_times": {"this_property": ["r²SCAN single point with band energies, 9 runs (22 atoms, 135 k-points): from 8 s (bands at 28 k-points) to 27 s (bands at 320 k-points) on 16 vCPUs (AMD EPYC), summing to 3.0 min.", "BoltzTraP2, band interpolation and Boltzmann transport, 5 runs (22 atoms, 10 bands): from 6 s (28 irreducible k-points) to 11 s (732 irreducible k-points) on 4 vCPUs (AMD EPYC), summing to 40 s.", "Together these used 50 vCPU-minutes."]}}